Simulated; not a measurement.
{"property": "binding of a point defect to a dislocation", "host": "Au", "host_structure": "fcc", "dislocation": "1/2⟨110⟩ 60° dislocation", "burgers_vector": "1/2⟨110⟩, 2.89 Å long", "line": "⟨110⟩", "glide_plane": "{111}", "defect": "Os in place of Au", "series": ["Substitutes for Au, and its vacancy, at the 1/2⟨110⟩ 60° dislocation in Au, by defect", "Os in place of Au at the dislocations of Au, by dislocation", "Substitutional Os at the 1/2⟨110⟩ 60° dislocation in fcc elements, by host"], "definition": "The defect's energy in the perfect crystal less that at its best place found at the core, each over the same cell without it, so that a positive value means attraction. The defect is defined by the atoms added and removed, and may take any shape.", "cell": "A periodic cell of 630 atoms, 8.7 Å long along the line, has two straight dislocations of opposite sign. Each lies 22 Å from the nearest other, and the cell was strained to cancel its mean normal stresses across the line, which leaves shear stresses of up to 0.6 GPa. Like dislocations repeat every 44 Å on a glide plane, which makes a split or spread core narrower than a lone one. One dislocation takes the defect.", "method": "Plane-wave PAW DFT in our DFT code, at 0 K, with no vibrations or spin–orbit coupling. Every run has a cutoff of 330 eV (the middle of its fade, and below the program's default for many elements), with our DFT code's larger frozen core for Au, and Gaussian smearing of 0.25 eV. PBEsol relaxed the structures, at its own lattice. The values in r²SCAN and RPBE are single points on those, scaled to each one's own volume. Each supercell's energy follows our DFT code's search for lower electronic states, magnetic ones included. The reference is a perfect supercell of 243 atoms with the same length along the line. Forces are under 0.02 eV/Å, with the atoms over 12 Å across the line from the defect held, on a 1×1×2 k-mesh that is shifted by a quarter step. Half-shifted meshes of 2×2×7 and 3×3×7 in the two cells, run from the same moments with no new search, change PBEsol's binding by +0.06 eV, which is added to each method's value. They also decide between places within 0.08 eV.", "search": "At the core the learned potential PET-MAD made 41 relaxations, from unlike sites and from random leaps. DFT relaxed 6 structures: the lowest of those and some sites picked for their strain or bonding. The perfect crystal was searched likewise, with 1 in DFT.", "known_errors": "This kind of calculation narrowly missed its check against measurements. r²SCAN gave 9 of 13 bindings within a factor of 1.5 (median error 18%), while H in Al, N in Fe, O in Ta and Ag in Al were 36 to 70% too weak. Differences between like cases had 13 of 16 signs right, but a median error of 53%, where 50% was allowed. That covers only the hosts Al, Fe, Ni, Cu, Ag, Ta and W. In a test with embedded-atom potentials, this cell bound a vacancy 15% more strongly in Al and 26% more strongly in Cu than a cell over twice as wide. In 5 DFT repeats, a line at least half as long again changed the binding by 0.015 eV (3%) on average. In 11 random cases, a search twice as wide and from another seed changed none by over 0.03 eV (3%). On nine bindings in Al, Cu, Mo and W, eight of them in smaller cells, r²SCAN in VASP differed by 0.012 eV (2%) on average, and by at most 0.035 eV (9%). On 27 in Al, Nb and Ta it differed by 0.029 eV (4%) on average, and most for Fe, whose moments differed too: by 0.12 eV (14%) in Ta, and by 0.23 eV in Nb, where our DFT code found no binding. In 58 tests of r²SCAN, PBEsol and RPBE on small cells, these settings gave forces within 0.5% of those at 600 eV with the default cores.", "binding_energy_eV": {"PBEsol": 0.03, "r²SCAN": 0.07, "RPBE": 0.07}, "agreement": "At least one is within 0.03 eV of zero, so the sign is unsure. They span 0.04 eV, or 71% of their mean size.", "by_place": {"about": "PBEsol's binding at each unlike place that it relaxed, on the relaxations' mesh, plus the finer meshes' change of the best place's binding. So the other rows can be 0.1 eV off.", "columns": ["x from the core's middle (Å)", "y", "the clean site's volume (% over the crystal's)", "nearest atoms", "binding (eV)"], "rows": [[-5.8, -0.3, -1.2, "11 Au at 2.73–2.88 Å", 0.03], [-3.4, -0.4, -1.3, "11 Au at 2.73–2.87 Å", 0.02], [-15.5, 0.1, -0.1, "12 Au at 2.80–2.89 Å", 0.02, "between the dislocations"], [1.3, -0.3, -0.9, "12 Au at 2.74–2.99 Å", 0.02], [3.7, -0.2, -0.5, "12 Au at 2.72–3.00 Å", 0.01], [-3.2, 2.1, 4.7, "12 Au at 2.77–3.20 Å", -0.25]]}, "structures_in_PBEsol": {"about": "Of the main states. Atoms are given in Å from the guest, with z along the line, and at the core y normal to {111}. The crystal's nearest neighbours are 2.89 Å apart. A Löwdin charge depends on its basis, and suits only a comparison of the two places.", "clean_core": {"atoms_unlike_the_crystal's_by_common_neighbour_analysis_in_2.89_ang_of_line": {"hcp": 7, "other": 5}}, "at_the_core": {"ang_from_the_core's_middle": 5.8, "side": "the extra half-plane's (compressed)", "clean_site's_Voronoi_volume_percent_over_the_crystal's": -1.2, "nearest_atoms": "11 Au at 2.73–2.88 Å", "ang_off_its_site": 0.05, "host_atoms_that_moved_over_0.3_bonds": 0, "Lowdin_charge_e": -0.28, "moment_added_to_the_cell_muB": 0.0, "atoms": ["Os 0.00 0.00 0.00", "Au 2.34 0.02 1.40", "Au -2.36 0.17 -1.39", "Au 2.34 0.03 -1.44", "Au -0.12 2.40 -1.38", "Au -2.36 0.15 1.45", "Au -0.11 2.39 1.44", "Au 0.69 -2.36 1.36", "Au -1.72 -2.25 -0.04", "Au -0.01 0.03 -2.85", "Au 0.00 0.02 2.86", "Au 0.68 -2.36 -1.49", "Au 2.56 2.44 0.01", "Au -2.77 2.57 0.08", "Au 3.13 -2.42 -0.11", "Au -1.75 -2.33 2.86", "Au -1.75 -2.33 -2.93"]}, "in_the_perfect_crystal": {"nearest_atoms": "12 Au at 2.84–2.86 Å", "ang_off_its_site": 0.0, "host_atoms_that_moved_over_0.3_bonds": 0, "Lowdin_charge_e": -0.28, "moment_added_to_the_cell_muB": 0.0, "atoms": ["Os 0.00 0.00 0.00", "Au 0.82 -2.32 -1.42", "Au -0.82 2.32 1.42", "Au -2.46 0.00 1.42", "Au 2.46 0.00 -1.42", "Au -2.46 0.01 -1.42", "Au 0.81 -2.32 1.43", "Au 1.64 2.32 0.00", "Au -1.64 -2.32 0.00", "Au 2.46 0.00 1.42", "Au -0.82 2.32 -1.42", "Au 0.00 0.00 -2.86", "Au 0.00 0.00 2.86", "Au -1.68 -2.36 -2.90", "Au 3.35 -2.37 0.00", "Au 1.68 2.37 2.90", "Au 1.68 2.38 -2.90", "Au -1.68 -2.37 2.90", "Au -3.35 2.37 0.00"]}}, "run_times": ["PBEsol relaxation of the host alone in the dipole's cell, with a search for lower electronic states, in our DFT code (630 atoms): 240 s on one H200.", "a search of a defect's sites and shapes, with the learned potential PET-MAD, 2 runs (243 to 630 atoms): 79 to 135 s each on 16 vCPUs (AMD EPYC, Intel Xeon).", "PBEsol relaxation of the defect in the dipole's cell, with a search for lower electronic states, in our DFT code, 6 runs (630 atoms): 189 to 223 s each on one H100.", "PBEsol single point of the host alone in the dipole's cell, on a finer mesh, in our DFT code (630 atoms): 78 s on one H200.", "PBEsol single point of the defect in the dipole's cell, on a finer mesh, in our DFT code, 3 runs (630 atoms): 173 to 188 s each on one H100.", "r²SCAN single point of the defect in the dipole's cell, with a search for lower electronic states, in our DFT code (630 atoms): 308 s on one H100.", "r²SCAN single point of the host alone in the dipole's cell, with a search for lower electronic states, in our DFT code (630 atoms): 214 s on one H100.", "RPBE single point of the defect in the dipole's cell, with a search for lower electronic states, in our DFT code (630 atoms): 243 s on one H100.", "RPBE single point of the host alone in the dipole's cell, with a search for lower electronic states, in our DFT code (630 atoms): 135 s on one H100.", "PBEsol relaxation of the host alone in the perfect supercell, with a search for lower electronic states, in our DFT code (243 atoms): 644 s on 16 vCPUs (AMD EPYC).", "PBEsol relaxation of the defect in the perfect supercell, with a search for lower electronic states, in our DFT code (243 atoms): 29 s on one H100.", "PBEsol single point of the host alone in the perfect supercell, on a finer mesh, in our DFT code (243 atoms): 26 s on one H100.", "PBEsol single point of the defect in the perfect supercell, on a finer mesh, in our DFT code (243 atoms): 28 s on one H100.", "r²SCAN single point of the defect in the perfect supercell, with a search for lower electronic states, in our DFT code (243 atoms): 47 s on one H100.", "r²SCAN single point of the host alone in the perfect supercell, with a search for lower electronic states, in our DFT code (243 atoms): 846 s on 16 vCPUs (AMD EPYC).", "RPBE single point of the defect in the perfect supercell, with a search for lower electronic states, in our DFT code (243 atoms): 39 s on one H100.", "RPBE single point of the host alone in the perfect supercell, with a search for lower electronic states, in our DFT code (243 atoms): 603 s on 16 vCPUs (AMD EPYC)."]}